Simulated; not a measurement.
{"formula": "Zr3BTe", "space_group": "Cmcm", "property": "orbital make-up of the electronic states", "method": {"name": "r²SCAN, with Löwdin's projections of the states", "program": "our DFT code", "known_error": "In our tests on 61 crystals, our DFT code and VASP agreed within 0.05 eV on a centre and 1 point on a share nine times in ten, but another choice of orbitals often changes a share by 10 to 60% of itself, and typically moves a centre by 0.1 eV, or by 0.3 for an early metal's d and 0.7 for a metal's p."}, "notes": ["Our DFT code projects the states on free atoms' orbitals, made orthogonal by Löwdin's method, and our own script averages over energy, so counts and shares are approximate.", "A shell's centre is the mean energy of the middle 80% of its filled states, over all its element's atoms, and its marks are the means around their 10% and 90% points. Its count includes its share of the bonds, so a formally empty shell has one too.", "Energies are from the Fermi level, and states are counted down to −17 eV. A shell may have gaps between its marks, so its centre is a mean and needn't be a level. Weight in a distant band can pull a mark far out, and the centre too.", "Densities of states are of both spins, and are converged to about 5%, except beside narrow peaks and in dips. Those at the Fermi level are averaged over about 0.1 eV, so beside a steep edge they take in its tail.", "The rest of the states lies in shells that aren't named, such as most elements' outer s, or in no orbital, as between the atoms. Most metals' empty p shells aren't projected on, so their neighbours' counts and shares take in part of that weight.", "These states are calculated without spin–orbit coupling, which would split Te 5p."], "values": {"filled_shells": {"Zr 4d": {"electrons_per_atom": 3.1, "centre_eV": -2.05, "lower_mark_eV": -5.8, "upper_mark_eV": -0.4}, "B 2p": {"electrons_per_atom": 2.6, "centre_eV": -2.07, "lower_mark_eV": -3.5, "upper_mark_eV": -1.0}, "Te 5s": {"electrons_per_atom": 1.6, "centre_eV": -12.98, "lower_mark_eV": -13.4, "upper_mark_eV": -11.2}, "Te 5p": {"electrons_per_atom": 4.2, "centre_eV": -4.82, "lower_mark_eV": -6.1, "upper_mark_eV": -2.7}}, "states_at_the_fermi_level_per_eV_per_atom": 0.39, "mean_states_per_eV_per_atom_in_ranges_from_the_fermi_level": {"−1.5 to 0 eV": 0.72, "−0.3 to 0 eV": 0.55, "0 to 0.3 eV": 0.33, "0 to 1.5 eV": 0.51}, "shares_at_the_fermi_level_percent": {"Zr 4d": 83, "B 2p": 6, "Te 5p": 3, "the rest": 7}, "states_at_the_fermi_level_per_eV_per_atom_of_its_element": {"Zr 4d": 0.54, "B 2p": 0.12, "Te 5s": 0.008, "Te 5p": 0.052}}, "structure": {"cell": {"a": 3.657, "b": 11.504, "c": 9.288}, "sites": [["Zr", "4c", 0, 0.0469, 0.25], ["Zr", "8f", 0, 0.3698, 0.051], ["B", "4a", 0, 0, 0], ["Te", "4c", 0, 0.7477, 0.25]], "relaxed_in": "r²SCAN", "starting_structure": "a guess, made by putting other elements into another crystal's structure, and relaxing or resizing it with learned potentials"}, "ground_state": {"method": "r²SCAN", "program": "our DFT code", "energy_above_hull_meV_per_atom": 0, "magnetic_order": "none"}, "notes_on_the_results": {"notes": ["Within 1.5 eV of the Fermi level the density of states, per eV and atom and averaged over about 0.1 eV, is highest (1.27) at −1.15 eV. It stays above half of that from −1.33 to −0.78 eV. Within 1.5 eV of the Fermi level it is lowest (0.32) at +0.15 eV."]}, "run_times": {"this_property": ["Our DFT code, r²SCAN single point with density of states (10 atoms, 400 k-points, 2,527-point k-mesh for the density of states): 36 s on 16 vCPUs (AMD EPYC)."]}}